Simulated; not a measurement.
{"material": "amorphous Si₄₃La₃₇Ta₂₀ oxynitride with 39% N", "family": "silicate, aluminate and oxynitride glasses", "design": {"Al": 0, "Mg": 0, "Sr": 0, "La": 37, "Y": 0, "Sc": 0, "Ta": 20, "Ti": 0, "nitrogen": 39}, "nominal_atomic_percent": {"Si": 16.52, "La": 14.22, "Ta": 7.68, "O": 37.56, "N": 24.01}, "method": "One small cell of this glass, which a learned potential quenched from the melt. r²SCAN in the DFT code relaxed the atoms without spin, in a cell whose volume the potential had set, and HSE06 was run on the result. A gap lies between a cell's highest filled and lowest empty levels at Γ, so tail and defect states count. The formation energy is from the elements' crystals and O₂ and N₂ molecules, with no correction. The quench is many orders of magnitude faster than any real melt's, and the glass has no hydrogen or pores, so a deposited film may be denser or lighter. This composition may crystallise, unmix or lose nitrogen when it is really melted.", "check_against_measurements": "None of these values has been checked against measurements.", "atoms_in_the_cell": {"La": 12, "N": 18, "O": 30, "Si": 12, "Ta": 6}, "shows_crystalline_order": false, "formation_energy_ev_per_atom": -2.514, "r2scan_gap_ev": 3.083, "hse06_gap_ev": 3.988, "relaxation": {"converged": true, "steps": 9, "energy_change_ev": -0.345, "largest_force_left_ev_per_angstrom": 0.051}, "structure_from_the_learned_potential": {"cubic_cell_side_angstrom": 10.405, "positions_angstrom": {"La": [[6.548, 5.121, 3.45], [5.402, 2.575, 6.265], [6.969, 3.053, 10.346], [9.216, 5.783, 6.444], [2.823, 5.113, 4.437], [2.415, 6.507, 7.762], [9.652, 5.958, 1.815], [9.087, 0.406, 6.962], [4.285, 8.984, 3.473], [7.108, 8.558, 0.427], [3.431, 0.199, 9.719], [9.581, 2.906, 3.789]], "N": [[7.215, 7.464, 5.156], [5.41, 4.326, 8.845], [9.587, 9.441, 9.342], [9.312, 0.476, 1.635], [0.218, 2.187, 5.873], [3.577, 1.019, 2.777], [1.627, 3.018, 3.137], [2.63, 9.98, 5.279], [4.496, 0.47, 7.455], [9.516, 8.612, 3.582], [0.486, 3.928, 0.49], [3.489, 8.315, 0.831], [7.016, 9.353, 7.346], [3.79, 2.781, 0.443], [8.532, 0.74, 4.31], [3.371, 5.427, 0.293], [6.742, 9.409, 2.946], [1.01, 1.75, 8.962]], "O": [[2.784, 4.026, 8.467], [10.285, 9.048, 6.225], [1.353, 4.832, 6.31], [4.68, 5.059, 6.243], [6.016, 6.883, 7.624], [1.577, 5.584, 2.478], [4.747, 8.493, 5.967], [0.236, 7.017, 8.256], [4.37, 3.72, 2.922], [10.211, 3.982, 8.157], [5.844, 10.361, 9.71], [4.385, 6.562, 2.763], [1.888, 7.219, 5.348], [1.787, 8.506, 2.855], [9.133, 5.093, 4.264], [8.79, 7.012, 10.2], [2.929, 2.574, 5.729], [5.992, 1.82, 1.862], [0.758, 7.633, 0.412], [6.883, 2.883, 4.308], [7.219, 4.64, 6.858], [2.882, 8.842, 7.873], [0.669, 0.338, 3.744], [7.852, 4.266, 1.677], [9.092, 2.154, 9.818], [5.46, 0.65, 4.831], [7.668, 7.03, 2.522], [1.499, 10.069, 0.631], [6.934, 1.559, 7.858], [5.721, 6.844, 0.498]], "Si": [[4.213, 6.739, 1.078], [10.046, 7.808, 9.539], [7.796, 8.191, 3.708], [6.088, 0.147, 8.071], [0.034, 3.098, 9.501], [3.916, 4.147, 9.673], [3.658, 9.619, 6.642], [6.33, 8.08, 6.481], [5.831, 5.266, 7.459], [9.546, 10.286, 3.203], [1.876, 8.551, 1.238], [4.396, 2.332, 2.03]], "Ta": [[2.091, 4.058, 1.464], [10.22, 0.492, 10.35], [1.011, 8.781, 4.774], [1.361, 3.017, 7.08], [2.299, 1.443, 4.167], [6.759, 0.926, 3.567]]}}, "structure_relaxed_by_dft": {"cubic_cell_side_angstrom": 10.405, "positions_angstrom": {"La": [[6.527, 5.098, 3.442], [5.423, 2.551, 6.246], [6.956, 2.944, 10.336], [9.198, 5.753, 6.427], [2.839, 5.08, 4.472], [2.357, 6.464, 7.943], [9.623, 5.999, 1.832], [9.09, 0.399, 6.891], [4.304, 8.961, 3.539], [7.031, 8.573, 0.454], [3.448, 0.259, 9.715], [9.522, 2.886, 3.688]], "N": [[7.188, 7.47, 5.156], [5.446, 4.303, 8.872], [9.612, 9.503, 9.345], [9.309, 0.51, 1.63], [0.209, 2.189, 5.845], [3.598, 1.04, 2.864], [1.654, 3.015, 3.111], [2.624, 9.97, 5.306], [4.499, 0.448, 7.486], [9.485, 8.575, 3.541], [0.482, 3.98, 0.456], [3.512, 8.352, 0.799], [7.007, 9.342, 7.38], [3.771, 2.786, 0.466], [8.532, 0.694, 4.304], [3.356, 5.442, 0.293], [6.733, 9.4, 2.918], [1.024, 1.777, 8.869]], "O": [[2.809, 4.019, 8.49], [10.3, 9.006, 6.167], [1.367, 4.828, 6.34], [4.68, 5.02, 6.254], [6.035, 6.851, 7.617], [1.571, 5.616, 2.452], [4.742, 8.484, 6.01], [0.159, 7.043, 8.268], [4.398, 3.743, 2.94], [10.222, 4.022, 8.14], [5.896, 0.08, 9.738], [4.361, 6.595, 2.748], [1.897, 7.198, 5.324], [1.799, 8.494, 2.828], [9.156, 5.081, 4.256], [8.785, 7.078, 10.242], [2.922, 2.566, 5.704], [5.972, 1.82, 1.885], [0.791, 7.676, 0.38], [6.919, 2.844, 4.298], [7.206, 4.603, 6.839], [2.871, 8.823, 7.909], [0.666, 0.294, 3.696], [7.892, 4.204, 1.703], [9.121, 2.201, 9.83], [5.547, 0.583, 4.885], [7.636, 6.989, 2.536], [1.491, 10.121, 0.648], [6.964, 1.564, 7.839], [5.706, 6.826, 0.47]], "Si": [[4.208, 6.765, 1.065], [10.03, 7.857, 9.56], [7.763, 8.171, 3.697], [6.108, 0.164, 8.087], [0.06, 3.119, 9.456], [3.937, 4.144, 9.682], [3.644, 9.591, 6.681], [6.328, 8.073, 6.502], [5.831, 5.237, 7.462], [9.524, 10.243, 3.175], [1.904, 8.592, 1.216], [4.385, 2.349, 2.058]], "Ta": [[2.056, 4.133, 1.435], [10.236, 0.527, 10.366], [1.054, 8.766, 4.761], [1.361, 2.988, 7.045], [2.228, 1.47, 4.145], [6.756, 0.912, 3.568]]}}, "run_times": ["a learned potential's quench at 7 K/ps in LAMMPS, 4 melts to a run, 4 runs (400 to 401 atoms): 3,192 to 3,405 s each on 4 vCPUs (AMD EPYC).", "a learned potential's quench of 6 small cells in LAMMPS (78 atoms): 214 s on 4 vCPUs (AMD EPYC).", "r²SCAN relaxation, 6 runs (78 to 81 atoms): 41 to 105 s each on 16 vCPUs (AMD EPYC).", "r²SCAN single point, 6 runs (78 to 81 atoms): 7 to 11 s each on 16 vCPUs (AMD EPYC, Intel Xeon).", "HSE06 single point, 6 runs (78 to 81 atoms): 17 to 25 s each on 16 vCPUs (AMD EPYC, Intel Xeon)."]}